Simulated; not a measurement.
{"material": "P3₁21 Te(10-10) on Cmcm DyCl₃(001)", "family": "junctions of semiconductors and insulators", "design": {"substrate": "DyCl3", "film": "Te", "fit": 1}, "method": "One abrupt interface between two stoichiometric slabs in vacuum, at 0 K, with the film strained to the substrate. Indices are on the axes of each space group's standard setting. Each crystal was relaxed beforehand in r²SCAN+rVV10 in VASP. The learned potential PET-MAD ranked its faces and endings, and with D3 chose the arrangement, and but for magnetic metals and some other magnets set the film's thinning and inner displacements and each slab's far face, which DFT holds as they are. r²SCAN+rVV10 in our DFT code (PAW, 480 eV, dipole correction) relaxed up to 6 Å on each side of the interface, and the same atoms of each slab alone, for up to three pairs of endings. The values are those of the pair with the highest work of separation less the cost of its two cuts, which is the potential's less what the bare slabs gain in DFT. Band edges are those of the unstrained bulk crystals in HSE06, plus any spin–orbit shift from r²SCAN in VASP, lined up by the atoms' potentials in each slab's middle, and followed to the interface along any field there.", "check_against_measurements": {"summary": "The valence offsets were compared with published measurements on 103 pairs, whatever face was measured, and the conduction offsets on 40, many of them derived from measured gaps. They were 0.91 and 0.93 eV off (root mean square). Half of the valence offsets were within 0.38 eV, but 19 missed by over 1 eV, and the worst by 3.9 eV. Sorted afterwards, those with a face that is said to be made neutral by a partly filled plane, or with a warning of a field, did no better than predicting no change, and those with a gap of over 6 eV were about 1.2 eV off. The work and the dipole are unchecked. About a fifth of the library was added after this comparison: most of its magnets, ordered alloys and semimetals, every crystal of over 24 atoms, and those with Pr, Nd or a noble gas.", "properties": {"valence offset": {"bar": "missed, with a mean error in a change of 0.92 eV, against a bar of 0.35 and 1.76 for predicting no change", "least_change_taken_as_resolved": "0.95 eV"}, "conduction offset": {"bar": "missed, with a mean error in a change of 0.70 eV, against a bar of 0.35 and 1.42 for predicting no change", "least_change_taken_as_resolved": "0.95 eV"}}}, "known_limit": "Where our DFT code holds a lanthanide's 4f shell in the core, it uses pslibrary's PAW files with an added f projector. That projector was set by agreement with VASP, so a repeat in VASP isn't wholly independent.", "warnings": ["The 4f electrons of Dy are held in the core, as for a trivalent atom, by pslibrary's PAW files with an added f projector that was set by agreement with VASP.", "Nothing tests how far the two crystals would react in time, or whether this interface could be grown. Other faces, endings or oxygen contents can give very different values."], "substrate": {"formula": "DyCl3", "space_group": "Cmcm", "lattice_lengths_A": [3.777, 11.799, 8.463], "face": "(001)", "cells_in_the_ending": 1, "outer_planes_before_relaxing": "Cl, DyCl at 1.6 Å", "on_the_relaxed_bare_face": "each element's outermost atom lies at a depth of 0.0 Å for Cl and 1.7 Å for Dy", "hse06_gap_eV": 4.78, "r2scan_rvv10_gap_without_spin_orbit_coupling_eV": 3.98, "spin_orbit_coupling_included": true, "bare_ionisation_energy_eV": 8.62, "bare_electron_affinity_eV": 3.83}, "film": {"formula": "Te", "space_group": "P3_121", "lattice_lengths_A": [4.467, 4.467, 5.95], "face": "(10-10)", "cells_in_the_ending": 1, "outer_planes_before_relaxing": "Te, Te at 1.0 Å, Te at 2.1 Å", "note": "The lattice lengths are the unstrained crystal's, and the bare levels the strained film's.", "hse06_gap_eV": 0.41, "r2scan_rvv10_gap_without_spin_orbit_coupling_eV": 0.34, "spin_orbit_coupling_included": true, "bare_ionisation_energy_eV": 4.75, "bare_electron_affinity_eV": 4.34}, "fit": "5 cells of Te(10-10) on 6 of DyCl₃(001), with [1-213] along [100], in 133.7 Å² and 210 atoms; the film is strained by +2.0% and −1.3% in the plane and −0.9% along its normal", "values": {"valence_offset_eV": 3.9, "conduction_offset_eV": -0.48, "work_of_separation_J_per_m2": 0.16, "shortest_distance_across_A": 3.47, "interface_dipole_eV": 0.03, "alignment": "straddling (type I), with the lower conduction edge in Te and the higher valence edge in Te"}, "standard_errors": {}, "definitions": {"valence_offset_eV": "The film's valence edge less the substrate's.", "conduction_offset_eV": "The film's conduction edge less the substrate's.", "work_of_separation_J_per_m2": "The energy to part the interface into two relaxed slabs, with the film still strained.", "shortest_distance_across_A": "The shortest distance between an atom of the substrate and one of the film.", "interface_dipole_eV": "How far joining raises the film's levels against the substrate's, from where a common vacuum level puts them."}, "search": ["the learned potential PET-MAD, with D3's dispersion, relaxed 32 placings, and has a work of separation of 0.17 J/m² for this one", "DyCl₃ ends, before relaxing and in one cell of its face, in Cl, DyCl at 1.6 Å", "Te ends, before relaxing and in one cell of its face, in Te, Te at 1.0 Å, Te at 2.1 Å", "Te is chiral, and the search may have laid it in either hand", "the potential has no spin, and was given Y in place of Dy"], "other_endings": [], "bonding": "shortest distance across 3.47 Å (Te–Cl, the film's atom first); contacts within 1.17 times their covalent radii and 0.7 Å of both atoms' shortest: none", "structure": {"cell_A": [[-7.554, 0.0, 0.0], [-1.888, -17.698, 0.0], [0.0, 0.0, 57.6]], "symbols": "Cl Dy Cl Cl Cl Dy Cl Cl Cl Dy Cl Cl Cl Dy Cl Cl Cl Dy Cl Cl Cl Dy Cl Cl Cl Dy Cl Cl Cl Dy Cl Cl Cl Dy Cl Cl Cl Dy Cl Cl Cl Dy Cl Cl Cl Dy Cl Cl Cl Dy Cl Cl Cl Dy Cl Cl Cl Dy Cl Cl Cl Dy Cl Cl Cl Dy Cl Cl Cl Dy Cl Cl Cl Dy Cl Cl Cl Dy Cl Cl Cl Dy Cl Cl Cl Dy Cl Cl Cl Dy Cl Cl Cl Dy Cl Cl Cl Dy Cl Cl Cl Dy Cl Cl Cl Dy Cl Cl Cl Dy Cl Cl Cl Dy Cl Cl Cl Dy Cl Cl Te Te Te Te Te Te Te Te Te Te Te Te Te Te Te Te Te Te Te Te Te Te Te Te Te Te Te Te Te Te Te Te Te Te Te Te Te Te Te Te Te Te Te Te Te Te Te Te Te Te Te Te Te Te Te Te Te Te Te Te Te Te Te Te Te Te Te Te Te Te Te Te Te Te Te Te Te Te Te Te Te Te Te Te Te Te Te Te Te Te", "substrate_atoms": 120, "positions_from_the_learned_potential_A": [[-5.67, -7.93, 6.61], [-3.78, -8.89, 8.29], [-5.67, -10.8, 8.15], [-5.67, -7.62, 9.83], [-3.78, -10.06, 10.94], [-5.67, -8.77, 12.51], [-3.78, -6.91, 12.51], [-3.78, -10.06, 14.06], [-5.67, -7.64, 15.19], [-3.78, -8.93, 16.74], [-5.67, -10.79, 16.74], [-5.67, -7.64, 18.29], [-3.78, -10.06, 19.42], [-5.67, -8.77, 20.97], [-3.78, -6.91, 20.97], [-3.78, -10.05, 22.57], [-5.67, -7.59, 23.67], [-3.79, -8.84, 25.19], [-5.68, -10.74, 25.42], [-5.66, -7.85, 26.89], [-3.78, -2.03, 6.61], [-1.89, -2.99, 8.29], [-3.78, -4.9, 8.15], [-3.78, -1.72, 9.83], [-1.89, -4.16, 10.94], [-3.78, -2.87, 12.51], [-1.89, -1.01, 12.51], [-1.89, -4.16, 14.06], [-3.78, -1.74, 15.19], [-1.89, -3.03, 16.74], [-3.78, -4.89, 16.74], [-3.78, -1.74, 18.29], [-1.89, -4.16, 19.42], [-3.78, -2.87, 20.97], [-1.89, -1.01, 20.97], [-1.89, -4.16, 22.56], [-3.78, -1.71, 23.64], [-1.89, -2.98, 25.17], [-3.79, -4.86, 25.39], [-3.74, -1.95, 26.83], [-3.78, -13.83, 6.61], [-1.89, -14.79, 8.29], [-3.78, -16.7, 8.15], [-3.78, -13.52, 9.83], [-1.89, -15.96, 10.94], [-3.78, -14.67, 12.51], [-1.89, -12.81, 12.51], [-1.89, -15.96, 14.06], [-3.78, -13.54, 15.19], [-1.89, -14.83, 16.74], [-3.78, -16.68, 16.74], [-3.78, -13.54, 18.29], [-1.89, -15.96, 19.42], [-3.78, -14.67, 20.97], [-1.89, -12.81, 20.97], [-1.88, -15.96, 22.55], [-3.77, -13.52, 23.66], [-1.87, -14.82, 25.19], [-3.77, -16.71, 25.37], [-3.74, -13.81, 26.83], [-1.89, -7.93, 6.61], [-7.56, -8.89, 8.29], [-1.89, -10.8, 8.15], [-1.89, -7.62, 9.83], [-7.55, -10.06, 10.94], [-1.89, -8.77, 12.51], [-7.55, -6.91, 12.51], [-7.55, -10.06, 14.06], [-1.89, -7.64, 15.19], [-7.55, -8.93, 16.74], [-1.89, -10.79, 16.74], [-1.89, -7.64, 18.29], [-7.55, -10.06, 19.42], [-1.89, -8.77, 20.97], [-7.55, -6.91, 20.97], [-7.55, -10.04, 22.57], [-1.89, -7.6, 23.65], [-7.57, -8.83, 25.22], [-1.89, -10.73, 25.41], [-1.94, -7.8, 26.84], [-7.56, -2.03, 6.61], [-5.67, -2.99, 8.29], [-7.56, -4.9, 8.15], [-7.56, -1.72, 9.83], [-5.66, -4.16, 10.94], [-7.55, -2.87, 12.51], [-5.67, -1.01, 12.51], [-5.67, -4.16, 14.06], [-7.55, -1.74, 15.19], [-5.67, -3.03, 16.74], [-7.55, -4.89, 16.74], [-7.55, -1.74, 18.29], [-5.67, -4.16, 19.42], [-7.55, -2.87, 20.97], [-5.67, -1.01, 20.97], [-5.66, -4.15, 22.56], [-7.55, -1.7, 23.65], [-5.67, -2.95, 25.19], [-7.54, -4.87, 25.37], [-7.59, -1.99, 26.85], [-7.56, -13.83, 6.61], [-5.67, -14.79, 8.29], [-7.56, -16.7, 8.15], [-7.56, -13.52, 9.83], [-5.66, -15.96, 10.94], [-7.55, -14.67, 12.51], [-5.67, -12.81, 12.51], [-5.67, -15.96, 14.06], [-7.55, -13.54, 15.19], [-5.67, -14.83, 16.74], [-7.55, -16.68, 16.74], [-7.55, -13.54, 18.29], [-5.67, -15.96, 19.42], [-7.55, -14.67, 20.97], [-5.67, -12.81, 20.97], [-5.66, -15.96, 22.55], [-7.55, -13.51, 23.68], [-5.65, -14.81, 25.18], [-7.54, -16.73, 25.35], [-7.53, -13.89, 26.9], [-5.68, -4.68, 50.99], [-0.76, -4.55, 50.08], [-1.34, -7.14, 48.99], [-6.98, -3.09, 47.11], [-7.0, -6.45, 46.12], [-2.68, -5.51, 45.09], [-5.65, -4.9, 43.28], [-0.77, -4.68, 42.28], [-1.36, -7.28, 41.25], [-6.97, -3.13, 39.45], [-7.0, -6.45, 38.45], [-2.68, -5.51, 37.42], [-5.65, -4.9, 35.61], [-0.77, -4.68, 34.61], [-1.36, -7.28, 33.6], [-7.02, -3.19, 31.78], [-7.04, -6.51, 30.63], [-2.78, -5.49, 29.7], [-3.04, -8.22, 50.99], [-5.67, -8.09, 50.08], [-6.25, -10.68, 48.99], [-4.33, -6.63, 47.11], [-4.36, -9.99, 46.12], [-7.59, -9.05, 45.09], [-3.0, -8.44, 43.28], [-5.68, -8.22, 42.28], [-6.27, -10.82, 41.25], [-4.33, -6.67, 39.45], [-4.36, -9.99, 38.45], [-7.59, -9.05, 37.42], [-3.0, -8.44, 35.61], [-5.68, -8.22, 34.61], [-6.25, -10.83, 33.62], [-4.37, -6.7, 31.7], [-4.4, -10.01, 30.69], [-7.57, -9.14, 29.82], [-7.95, -11.76, 50.99], [-3.02, -11.63, 50.08], [-3.61, -14.22, 48.99], [-1.69, -10.17, 47.11], [-1.72, -13.53, 46.12], [-4.95, -12.59, 45.09], [-7.91, -11.98, 43.28], [-3.04, -11.76, 42.28], [-3.63, -14.36, 41.25], [-1.68, -10.21, 39.45], [-1.72, -13.53, 38.45], [-4.95, -12.59, 37.42], [-7.91, -11.98, 35.61], [-3.04, -11.76, 34.61], [-3.63, -14.36, 33.6], [-1.71, -10.29, 31.75], [-1.78, -13.58, 30.64], [-5.07, -12.55, 29.77], [-5.3, -15.3, 50.99], [-7.93, -15.17, 50.08], [-6.63, -0.06, 48.99], [-6.6, -13.71, 47.11], [-6.62, -17.07, 46.12], [-2.3, -16.13, 45.09], [-5.27, -15.52, 43.28], [-7.95, -15.3, 42.28], [-6.65, -0.2, 41.25], [-6.59, -13.75, 39.45], [-6.62, -17.07, 38.45], [-2.3, -16.13, 37.42], [-5.27, -15.52, 35.61], [-7.95, -15.3, 34.61], [-6.64, -0.21, 33.61], [-6.66, -13.78, 31.72], [-6.65, -17.11, 30.68], [-2.35, -16.17, 29.73], [-0.77, -1.14, 50.99], [-3.4, -1.01, 50.08], [-3.99, -3.6, 48.99], [-3.96, -17.25, 47.11], [-2.09, -2.91, 46.12], [-5.33, -1.97, 45.09], [-0.74, -1.36, 43.28], [-3.41, -1.14, 42.28], [-4.0, -3.74, 41.25], [-3.95, -17.29, 39.45], [-2.09, -2.91, 38.45], [-5.33, -1.97, 37.42], [-0.74, -1.36, 35.61], [-3.41, -1.14, 34.61], [-3.99, -3.76, 33.61], [-3.97, -17.35, 31.73], [-2.14, -2.95, 30.67], [-5.35, -2.02, 29.86]], "relaxed_positions_A": [[-5.67, -7.93, 6.61], [-3.78, -8.89, 8.29], [-5.67, -10.8, 8.15], [-5.67, -7.62, 9.83], [-3.78, -10.06, 10.94], [-5.67, -8.77, 12.51], [-3.78, -6.91, 12.51], [-3.78, -10.06, 14.06], [-5.67, -7.64, 15.19], [-3.78, -8.93, 16.74], [-5.67, -10.79, 16.74], [-5.67, -7.64, 18.29], [-3.78, -10.06, 19.42], [-5.67, -8.77, 20.97], [-3.78, -6.91, 20.97], [-3.78, -10.05, 22.55], [-5.67, -7.6, 23.63], [-3.79, -8.85, 25.18], [-5.68, -10.76, 25.37], [-5.66, -7.84, 26.84], [-3.78, -2.03, 6.61], [-1.89, -2.99, 8.29], [-3.78, -4.9, 8.15], [-3.78, -1.72, 9.83], [-1.89, -4.16, 10.94], [-3.78, -2.87, 12.51], [-1.89, -1.01, 12.51], [-1.89, -4.16, 14.06], [-3.78, -1.74, 15.19], [-1.89, -3.03, 16.74], [-3.78, -4.89, 16.74], [-3.78, -1.74, 18.29], [-1.89, -4.16, 19.42], [-3.78, -2.87, 20.97], [-1.89, -1.01, 20.97], [-1.88, -4.17, 22.54], [-3.77, -1.72, 23.6], [-1.88, -2.98, 25.15], [-3.78, -4.87, 25.34], [-3.73, -1.95, 26.78], [-3.78, -13.83, 6.61], [-1.89, -14.79, 8.29], [-3.78, -16.7, 8.15], [-3.78, -13.52, 9.83], [-1.89, -15.96, 10.94], [-3.78, -14.67, 12.51], [-1.89, -12.81, 12.51], [-1.89, -15.96, 14.06], [-3.78, -13.54, 15.19], [-1.89, -14.83, 16.74], [-3.78, -16.68, 16.74], [-3.78, -13.54, 18.29], [-1.89, -15.96, 19.42], [-3.78, -14.67, 20.97], [-1.89, -12.81, 20.97], [-1.88, -15.97, 22.53], [-3.77, -13.54, 23.62], [-1.87, -14.83, 25.16], [-3.77, -16.72, 25.32], [-3.74, -13.82, 26.78], [-1.89, -7.93, 6.61], [-7.56, -8.89, 8.29], [-1.89, -10.8, 8.15], [-1.89, -7.62, 9.83], [-7.55, -10.06, 10.94], [-1.89, -8.77, 12.51], [-7.55, -6.91, 12.51], [-7.55, -10.06, 14.06], [-1.89, -7.64, 15.19], [-7.55, -8.93, 16.74], [-1.89, -10.79, 16.74], [-1.89, -7.64, 18.29], [-7.55, -10.06, 19.42], [-1.89, -8.77, 20.97], [-7.55, -6.91, 20.97], [-7.55, -10.05, 22.55], [-1.89, -7.61, 23.61], [-7.56, -8.84, 25.2], [-1.89, -10.75, 25.37], [-1.93, -7.81, 26.79], [-7.56, -2.03, 6.61], [-5.67, -2.99, 8.29], [-7.56, -4.9, 8.15], [-7.56, -1.72, 9.83], [-5.66, -4.16, 10.94], [-7.55, -2.87, 12.51], [-5.67, -1.01, 12.51], [-5.67, -4.16, 14.06], [-7.55, -1.74, 15.19], [-5.67, -3.03, 16.74], [-7.55, -4.89, 16.74], [-7.55, -1.74, 18.29], [-5.67, -4.16, 19.42], [-7.55, -2.87, 20.97], [-5.67, -1.01, 20.97], [-5.67, -4.16, 22.54], [-7.55, -1.71, 23.61], [-5.66, -2.96, 25.17], [-7.54, -4.88, 25.33], [-7.57, -1.99, 26.81], [-7.56, -13.83, 6.61], [-5.67, -14.79, 8.29], [-7.56, -16.7, 8.15], [-7.56, -13.52, 9.83], [-5.66, -15.96, 10.94], [-7.55, -14.67, 12.51], [-5.67, -12.81, 12.51], [-5.67, -15.96, 14.06], [-7.55, -13.54, 15.19], [-5.67, -14.83, 16.74], [-7.55, -16.68, 16.74], [-7.55, -13.54, 18.29], [-5.67, -15.96, 19.42], [-7.55, -14.67, 20.97], [-5.67, -12.81, 20.97], [-5.66, -15.97, 22.54], [-7.55, -13.53, 23.64], [-5.65, -14.82, 25.16], [-7.54, -16.74, 25.31], [-7.54, -13.89, 26.85], [-5.73, -4.66, 50.9], [-0.8, -4.53, 49.99], [-1.39, -7.12, 48.91], [-7.03, -3.07, 47.02], [-7.05, -6.43, 46.03], [-2.73, -5.49, 45.0], [-5.69, -4.89, 43.19], [-0.82, -4.66, 42.2], [-1.41, -7.26, 41.17], [-7.02, -3.12, 39.36], [-7.05, -6.43, 38.36], [-2.73, -5.49, 37.33], [-5.69, -4.89, 35.53], [-0.82, -4.66, 34.53], [-1.39, -7.3, 33.53], [-7.02, -3.19, 31.73], [-7.07, -6.48, 30.65], [-2.76, -5.51, 29.71], [-3.08, -8.2, 50.9], [-5.71, -8.07, 49.99], [-6.3, -10.66, 48.91], [-4.38, -6.61, 47.02], [-4.41, -9.97, 46.03], [-7.64, -9.03, 45.0], [-3.05, -8.43, 43.19], [-5.73, -8.2, 42.2], [-6.32, -10.8, 41.17], [-4.37, -6.66, 39.36], [-4.41, -9.97, 38.36], [-7.64, -9.03, 37.33], [-3.05, -8.43, 35.53], [-5.73, -8.2, 34.53], [-6.28, -10.84, 33.55], [-4.38, -6.7, 31.66], [-4.42, -9.98, 30.69], [-7.55, -9.15, 29.8], [-7.99, -11.74, 50.9], [-3.07, -11.61, 49.99], [-3.66, -14.2, 48.91], [-1.74, -10.15, 47.02], [-1.76, -13.51, 46.03], [-4.99, -12.57, 45.0], [-7.96, -11.97, 43.19], [-3.08, -11.74, 42.2], [-3.67, -14.34, 41.17], [-1.73, -10.2, 39.36], [-1.76, -13.51, 38.36], [-4.99, -12.57, 37.33], [-7.96, -11.97, 35.53], [-3.08, -11.74, 34.53], [-3.65, -14.38, 33.53], [-1.7, -10.27, 31.69], [-1.81, -13.55, 30.66], [-5.04, -12.59, 29.78], [-5.35, -15.28, 50.9], [-7.98, -15.15, 49.99], [-6.68, -0.04, 48.91], [-6.65, -13.69, 47.02], [-6.67, -17.05, 46.03], [-2.35, -16.11, 45.0], [-5.32, -15.5, 43.19], [-7.99, -15.28, 42.2], [-6.69, -0.18, 41.17], [-6.64, -13.74, 39.36], [-6.67, -17.05, 38.36], [-2.35, -16.11, 37.33], [-5.32, -15.5, 35.53], [-7.99, -15.28, 34.53], [-6.67, -0.22, 33.54], [-6.66, -13.78, 31.69], [-6.68, -17.08, 30.68], [-2.32, -16.18, 29.74], [-0.82, -1.12, 50.9], [-3.45, -0.99, 49.99], [-4.03, -3.58, 48.91], [-4.0, -17.23, 47.02], [-2.14, -2.89, 46.03], [-5.37, -1.95, 45.0], [-0.78, -1.35, 43.19], [-3.46, -1.12, 42.2], [-4.05, -3.72, 41.17], [-4.0, -17.27, 39.36], [-2.14, -2.89, 38.36], [-5.37, -1.95, 37.33], [-0.78, -1.35, 35.53], [-3.46, -1.12, 34.53], [-4.02, -3.76, 33.54], [-3.98, -17.33, 31.67], [-2.18, -2.92, 30.68], [-5.34, -2.04, 29.85]], "largest_force_eV_per_A": 0.014}, "run_times": ["structure search with the learned potential PET-MAD and D3 (210 atoms): 445 s on 16 vCPUs (Intel Xeon).", "r²SCAN+rVV10 potentials and edges of a bulk crystal in our DFT code, 2 runs (3 to 8 atoms): 4 to 7 s each on 16 vCPUs (AMD EPYC).", "HSE06 band edges of a bulk crystal in our DFT code (8 atoms): 21 s on 16 vCPUs (AMD EPYC).", "HSE06 band edges of a bulk crystal in our DFT code (3 atoms): 7 s on 16 vCPUs (AMD EPYC).", "r²SCAN+rVV10 relaxation of a slab in our DFT code, 3 runs (90 to 210 atoms): 146 to 945 s each on 16 vCPUs (Intel Xeon).", "r²SCAN+rVV10 single point of a slab in our DFT code (210 atoms): 279 s on 60 vCPUs (Intel Xeon).", "r²SCAN+rVV10 single point of a slab in our DFT code, 2 runs (90 to 120 atoms): 166 to 188 s each on 16 vCPUs (Intel Xeon)."]}